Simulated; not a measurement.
{"series": "The midpoint of the slip by 1/6[1 1 -2] on (1 1 1) in fcc Ag(1−x)Au(x)", "what_changes": "the composition", "about": "These values are gathered from the members' own records, and the series may have further members that aren't given here. A pair of members is compared in the methods that have both. The methods disagree on it if two put it in opposite orders, each by more than any stated margin, and it's otherwise too close to tell if one is within that margin. Signs are counted likewise. A percentage is null where the mean size is within the margin. Agreement between methods doesn't show that they're right.", "quantities": [{"quantity": "the fault's energy, in mJ/m²", "methods_and_checks": ["r²SCAN relaxed a member in the DFT code, with plane waves and PAW, and any other functional is a single point on that structure, scaled to its own volume but for HSE06 and TASK. The energy of slip hasn't been checked against measurements."], "members": [{"member": "x = 0", "r2SCAN": 101.0, "PBEsol": 118.0, "RPBE": 82.6}, {"member": "x = 0.25", "note": "Its 3 quasirandom cells span 1.0 mJ/m².", "r2SCAN": 101.0, "PBEsol": 120.0, "RPBE": 84.6}, {"member": "x = 0.5", "note": "Its 3 quasirandom cells span 0.2 mJ/m².", "r2SCAN": 97.7, "PBEsol": 116.0, "RPBE": 83.5}, {"member": "x = 0.75", "note": "Its 3 quasirandom cells span 1.0 mJ/m².", "r2SCAN": 89.0, "PBEsol": 104.0, "RPBE": 80.8}], "agreement": {"margin": 3.0, "all methods": {"on_each_member's_sign": {"agree": 4, "disagree": 0}, "on_each_pair's_order": {"agree": 1, "disagree": 0, "too_close_to_tell": 5}}, "PBEsol against r2SCAN": {"on_each_member's_sign": {"agree": 4, "disagree": 0}, "on_each_pair's_order": {"agree": 4, "disagree": 0, "too_close_to_tell": 2}, "mean_difference": 17.3, "mean_absolute_difference_as_percent_of_the_mean_size": 17.8, "mean_absolute_difference_in_changes_between_members_as_percent_of_their_mean_size": 33.8}, "RPBE against r2SCAN": {"on_each_member's_sign": {"agree": 4, "disagree": 0}, "on_each_pair's_order": {"agree": 1, "disagree": 0, "too_close_to_tell": 5}, "mean_difference": -14.3, "mean_absolute_difference_as_percent_of_the_mean_size": 14.7, "mean_absolute_difference_in_changes_between_members_as_percent_of_their_mean_size": 83.5}}}]}